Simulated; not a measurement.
{"formula": "Fr2AgInCl6", "space_group": "Fm-3m", "property": "effective masses", "method": {"name": "r²SCAN+rVV10 without spin–orbit coupling or phonons, as the bare bands' conductivity masses, averaged over each edge's carriers at 300 K", "program": "The DFT code and BoltzTraP2 26.3.1", "known_error": "In our tests against HSE06 with spin–orbit coupling, r²SCAN's mean masses were 8% off for the electrons of 12 semiconductors and 13% off for the holes of nine, which were mostly too light."}, "notes": ["The distance to the next band is the least at one k-point, among the states within 0.1 eV of the edge.", "Spin–orbit coupling on its heavy atoms can change the masses markedly.", "Spin–orbit coupling splits a degenerate valence top, and in our tests on nine cubic crystals made the holes' density-of-states mass 1.8 times lighter.", "The remaining notes are on the crystal's structure and ground state.", "Nearly all the compounds of Fr from which the hull is built are copies of like elements' compounds, so a missing competing phase is likelier than usual.", "r²SCAN+rVV10 puts Cu's and Ag's filled d levels too high, so such a compound's gap is typically 1 to 2 eV too narrow, and can close."], "structure": {"cell": {"a": 10.483}, "sites": [["Fr", "8c", 0.25, 0.25, 0.25], ["Ag", "4a", 0, 0, 0], ["In", "4b", 0.5, 0.5, 0.5], ["Cl", "24e", 0.2582, 0, 0]], "relaxed_in": "r²SCAN+rVV10", "starting_structure": "a guess, made by putting other elements into another crystal's structure, with its cell estimated from like compounds, by learned potentials and a fit to DFT's volumes"}, "values": {"electron_mass_mₑ": 0.3, "electron_density_of_states_mass_mₑ": 0.3, "effective_density_of_conduction_states_at_300_K_per_cm3": 4.1e+18, "conduction_bottom_at": "Γ", "distance_to_the_next_conduction_band_eV": 3.87, "hole_mass_mₑ": 0.85, "hole_density_of_states_mass_mₑ": 5.2, "effective_density_of_valence_states_at_300_K_per_cm3": 2.9e+20, "valence_top_at": "Γ", "distance_to_the_next_valence_band_eV": 0.0}, "ground_state": {"method": "r²SCAN+rVV10", "program": "dft", "energy_above_hull_meV_per_atom": 0, "magnetic_order": "none"}, "notes_on_the_results": {"notes": ["Two bands meet at the valence top, to within 5 meV."]}, "run_times": {"this_property": ["r²SCAN+rVV10 single point with band energies, 3 runs (10 atoms, 3×3×3 k-mesh): from 9 s (bands at 1 k-point) to 18 s (bands at 40 k-points) on 4 vCPUs (Intel Xeon), summing to 43 s.", "r²SCAN+rVV10 single point with band energies, 4 runs (10 atoms, 3×3×3 k-mesh): from 9 s (bands at 169 k-points) to 44 s (bands at 320 k-points) on 16 vCPUs, summing to 93 s.", "BoltzTraP2, band interpolation and Boltzmann transport (10 atoms, 3 bands, 280 irreducible k-points): 6 s on 4 vCPUs (Intel Xeon).", "Together these used 28 vCPU-minutes."]}}